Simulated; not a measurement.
{"formula": "CsPdP4O12", "space_group": "P2_1", "property": "orbital make-up of the electronic states", "method": {"name": "r²SCAN, with Löwdin's projections of the states", "program": "our DFT code", "known_error": "In our tests on 61 crystals, our DFT code and VASP agreed within 0.05 eV on a centre and 1 point on a share nine times in ten, but another choice of orbitals often changes a share by 10 to 60% of itself, and typically moves a centre by 0.1 eV, or by 0.3 for an early metal's d and 0.7 for a metal's p."}, "notes": ["Our DFT code projects the states on free atoms' orbitals, made orthogonal by Löwdin's method, and our own script averages over energy, so counts and shares are approximate.", "A shell's centre is the mean energy of the middle 80% of its filled states, over all its element's atoms, and its marks are the means around their 10% and 90% points. Its count includes its share of the bonds, so a formally empty shell has one too.", "Energies are from the valence-band top, and states are counted down to −12 eV, or −17 for Cs 5p. A shell may have gaps between its marks, so its centre is a mean and needn't be a level. Weight in a distant band can pull a mark far out, and the centre too.", "The shares of the highest filled and the lowest empty state are means over any states that are degenerate with them. Those within 0.3 eV can differ, since a flatter band nearby can outweigh that state.", "The rest of the states lies in shells that aren't named, such as most elements' outer s, or in no orbital, as between the atoms. Most metals' empty p shells aren't projected on, so their neighbours' counts and shares take in part of that weight.", "The empty d shell of Cs isn't projected on, so the other atoms' shares take in part of that weight.", "These states are calculated without spin–orbit coupling, which would split Cs 5p.", "The remaining notes are on the crystal's structure and ground state.", "r²SCAN can choose the wrong magnetic order, or give one to a crystal that really has none."], "caution": "Some of these results are doubtful; see the notes after them.", "values": {"filled_shells": {"Cs 5p": {"electrons_per_atom": 6.0, "centre_eV": -6.0, "lower_mark_eV": -6.5, "upper_mark_eV": -4.8}, "Pd 4d": {"electrons_per_atom": 8.1, "centre_eV": -2.97, "lower_mark_eV": -6.7, "upper_mark_eV": -0.7}, "P 3p": {"electrons_per_atom": 1.1, "centre_eV": -6.39, "lower_mark_eV": -10.3, "upper_mark_eV": -2.3}, "O 2p": {"electrons_per_atom": 4.9, "centre_eV": -3.88, "lower_mark_eV": -7.8, "upper_mark_eV": -1.3}}, "shares_within_0.3_eV_of_the_valence_band_top_percent": {"O 2p": 49, "Pd 4d": 42, "P 3p": 2, "the rest": 7}, "shares_within_0.3_eV_of_the_conduction_band_bottom_percent": {"Pd 4d": 54, "O 2p": 35, "P 3p": 2, "the rest": 9}, "shares_of_the_highest_filled_state_percent": {"O 2p": 49, "Pd 4d": 43, "P 3p": 1, "the rest": 7}, "shares_of_the_lowest_empty_state_percent": {"Pd 4d": 48, "O 2p": 40, "P 3p": 2, "the rest": 10}, "other_spins_edge_below_the_valence_band_top_eV": 0.67, "other_spins_edge_above_the_conduction_band_bottom_eV": 0.16, "top_and_bottom_have_opposite_spins": false}, "structure": {"cell": {"a": 5.257, "b": 13.599, "c": 7.509, "beta": 101.96}, "sites": [["Cs", "2a", 0.1003, 0.0022, 0.3334], ["Pd", "2a", 0.0036, 0.7352, 0.0134], ["P", "2a", 0.2908, 0.3205, 0.3606], ["P", "2a", 0.3705, 0.68, 0.4035], ["P", "2a", 0.4898, 0.0952, 0.9285], ["P", "2a", 0.4954, 0.8751, 0.9467], ["O", "2a", 0.1231, 0.7192, 0.284], ["O", "2a", 0.1354, 0.2363, 0.2566], ["O", "2a", 0.1636, 0.4119, 0.3954], ["O", "2a", 0.2302, 0.0973, 0.9772], ["O", "2a", 0.2397, 0.8732, 1.0016], ["O", "2a", 0.2884, 0.3187, 0.9306], ["O", "2a", 0.3015, 0.6576, 0.957], ["O", "2a", 0.352, 0.6227, 0.565], ["O", "2a", 0.3993, 0.4857, 0.0501], ["O", "2a", 0.4445, 0.275, 0.5472], ["O", "2a", 0.4691, 0.843, 0.7412], ["O", "2a", 0.4649, 0.1186, 0.7187]], "relaxed_in": "r²SCAN", "starting_structure": "a guess, made by putting other elements into another crystal's structure, and relaxing or resizing it with learned potentials"}, "ground_state": {"method": "r²SCAN", "program": "our DFT code", "energy_above_hull_meV_per_atom": 0, "magnetic_order": "ferromagnetic", "kind_of_order_is_decided_in_this_method": false}, "notes_on_the_results": {"notes": ["What a shell has below the lowest energy that is counted, as in the 2s bands of N, O and F, is left out, so its count can be short. That limit may run through a band here, so the marks and centres of P 3p may depend on it.", "The highest energy at which Cs 5p holds most of the states is −5.97 eV, with no empty range between that and the next filled states.", "The remaining notes are on the crystal's structure and ground state.", "The magnetic order is undecided, since the lowest states are too close to rank with confidence.", "Without a U, the gap in r²SCAN of a compound with moments on an open d shell can be several times too narrow."]}, "run_times": {"this_property": ["Our DFT code, r²SCAN single point with density of states (36 atoms, 60 k-points, 352-point k-mesh for the density of states, spin-polarised): 9.8 min on 16 vCPUs (Intel Xeon)."]}}